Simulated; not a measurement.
{"material": "P6₃mc ZnO(10-10) on C2/m As₂Te₃(100)", "family": "junctions of semiconductors and insulators", "design": {"substrate": "As2Te3", "film": "ZnO", "fit": 1}, "method": "One abrupt interface between two stoichiometric slabs in vacuum, at 0 K, with the film strained to the substrate. Each crystal was relaxed beforehand in r²SCAN+rVV10 in VASP. The learned potential PET-MAD ranked its faces and endings, and with D3 chose the arrangement, and but for a ferromagnet set the film's thinning and inner displacements and each slab's far face, which DFT holds as they are. r²SCAN+rVV10 in our DFT code (PAW, 480 eV, dipole correction) relaxed up to 6 Å on each side of the interface, and the same atoms of each slab alone, for up to three pairs of endings. The values are those of the pair with the highest work of separation less what its two cuts cost in the potential. Band edges are those of the unstrained bulk crystals in HSE06, plus any spin–orbit shift from r²SCAN in VASP, lined up by the atoms' potentials in each slab's middle, and followed to the interface along any field there.", "check_against_measurements": {"summary": "The valence offsets were compared with published measurements on 103 pairs, whatever face was measured, and the conduction offsets on 40, many of them derived from measured gaps. They were 0.91 and 0.93 eV off (root mean square). Half of the valence offsets were within 0.38 eV, but 19 missed by over 1 eV, and the worst by 3.9 eV. Sorted afterwards, those with a face that is said to be made neutral by a partly filled plane, or with a warning of a field, did no better than predicting no change, and those with a gap of over 6 eV were about 1.2 eV off. The work and the dipole are unchecked. About a fifth of the library was added after this comparison: most of its magnets, ordered alloys and semimetals, every crystal of over 24 atoms, and those with Pr, Nd or a noble gas.", "properties": {"valence offset": {"bar": "missed, with a mean error in a change of 0.92 eV, against a bar of 0.35 and 1.76 for predicting no change", "least_change_taken_as_resolved": "0.95 eV"}, "conduction offset": {"bar": "missed, with a mean error in a change of 0.70 eV, against a bar of 0.35 and 1.42 for predicting no change", "least_change_taken_as_resolved": "0.95 eV"}}}, "known_limit": "Our DFT code often warns that a k-mesh, which is shifted off Γ, lacks the crystal's symmetry. For 107 bulk crystals with that warning, the HSE06 gaps were within 0.1 eV of VASP's. Its effect on the slabs is untested.", "warnings": ["Spin–orbit coupling may close or invert As₂Te₃'s gap, which these edges don't allow for, so they may be out by a few tenths of an eV.", "Nothing tests whether the two crystals would react, or whether this interface could be grown. Other faces, endings or oxygen contents can give very different values."], "substrate": {"formula": "As2Te3", "space_group": "C2/m", "lattice_lengths_A": [14.653, 4.022, 10.022], "face": "(100)", "cells_in_the_ending": 1, "outer_planes_before_relaxing": "Te, AsTe at 1.3 Å, AsTe at 2.6 Å", "hse06_gap_eV": 0.67, "spin_orbit_coupling_included": true, "bare_ionisation_energy_eV": 4.88, "bare_electron_affinity_eV": 4.22}, "film": {"formula": "ZnO", "space_group": "P6_3mc", "lattice_lengths_A": [3.232, 3.232, 5.202], "face": "(10-10)", "cells_in_the_ending": 1, "outer_planes_before_relaxing": "ZnO, ZnO at 0.9 Å, ZnO at 2.8 Å", "hse06_gap_eV": 2.52, "spin_orbit_coupling_included": true, "bare_ionisation_energy_eV": 7.16, "bare_electron_affinity_eV": 4.64}, "fit": "5 cells of ZnO(10-10) on 2 of As₂Te₃(100), with [2-423] along [010], in 80.6 Å² and 240 atoms; the film is strained by −0.9% and −3.3% in the plane and +2.5% along its normal", "values": {"valence_offset_eV": -1.51, "conduction_offset_eV": 0.35, "work_of_separation_J_per_m2": 0.4, "shortest_distance_across_A": 2.65, "interface_dipole_eV": 0.77, "alignment": "straddling (type I), with the lower conduction edge in As₂Te₃ and the higher valence edge in As₂Te₃"}, "standard_errors": {}, "definitions": {"valence_offset_eV": "The film's valence edge less the substrate's.", "conduction_offset_eV": "The film's conduction edge less the substrate's.", "work_of_separation_J_per_m2": "The energy to part the interface into two relaxed slabs, with the film still strained.", "shortest_distance_across_A": "The shortest distance between an atom of the substrate and one of the film.", "interface_dipole_eV": "How far joining raises the film's levels against the substrate's, from where a common vacuum level puts them."}, "search": ["the learned potential PET-MAD, with D3's dispersion, relaxed 32 placings, and has a work of separation of 0.42 J/m² for this one", "As₂Te₃ ends, before relaxing and in one cell of its face, in Te, AsTe at 1.3 Å, AsTe at 2.6 Å", "ZnO ends, before relaxing and in one cell of its face, in ZnO, ZnO at 0.9 Å, ZnO at 2.8 Å"], "other_endings": [], "bonding": "shortest distance across 2.65 Å (O–Te, the film's atom first); contacts within 1.17 times their covalent radii and 0.7 Å of both atoms' shortest: Zn–Te 2.5 per nm² at 2.74 Å", "structure": {"cell_A": [[-8.043, 0.0, 0.0], [-4.022, -10.022, 0.0], [0.0, 0.0, 64.8]], "symbols": "Te As Te As Te Te As Te As Te Te As Te As Te Te As Te As Te Te As Te As Te Te As Te As Te Te As Te As Te Te As Te As Te Te As Te As Te Te As Te As Te Te As Te As Te Te As Te As Te Te As Te As Te Te As Te As Te Te As Te As Te Te As Te As Te Zn O Zn O Zn O Zn O Zn O Zn O Zn O Zn O Zn O Zn O Zn O Zn O Zn O Zn O Zn O Zn O Zn O Zn O Zn O Zn O Zn O Zn O Zn O Zn O Zn O Zn O Zn O Zn O Zn O Zn O Zn O Zn O Zn O Zn O Zn O Zn O Zn O Zn O Zn O Zn O Zn O Zn O Zn O Zn O Zn O Zn O Zn O Zn O Zn O Zn O Zn O Zn O Zn O Zn O Zn O Zn O Zn O Zn O Zn O Zn O Zn O Zn O Zn O Zn O Zn O Zn O Zn O Zn O Zn O Zn O Zn O Zn O Zn O Zn O Zn O Zn O Zn O Zn O Zn O Zn O", "substrate_atoms": 80, "positions_from_the_learned_potential_A": [[-6.03, -4.89, 6.7], [-8.04, -3.52, 7.9], [-4.03, -8.19, 8.12], [-6.04, -6.54, 9.24], [-6.04, -1.24, 9.55], [-4.02, -4.66, 10.27], [-8.05, -9.42, 10.58], [-6.04, -7.76, 11.7], [-6.03, -2.47, 11.87], [-8.04, -1.06, 13.08], [-4.02, -5.41, 14.07], [-6.03, -4.0, 15.28], [-6.03, -8.72, 15.45], [-4.02, -7.07, 16.56], [-4.02, -1.84, 16.83], [-6.03, -5.22, 17.62], [-6.03, -10.01, 17.89], [-4.02, -8.36, 19.0], [-4.02, -3.06, 19.18], [-6.03, -1.66, 20.38], [-6.03, -6.0, 21.37], [-8.04, -4.59, 22.58], [-4.02, -9.32, 22.76], [-6.03, -7.67, 23.87], [-6.03, -2.43, 24.14], [-4.02, -5.81, 24.92], [-8.04, -0.58, 25.19], [-6.03, -8.95, 26.3], [-6.03, -3.65, 26.48], [-8.04, -2.25, 27.69], [-4.02, -6.59, 28.68], [-6.04, -5.21, 29.88], [-6.0, -9.82, 29.91], [-4.07, -8.26, 31.18], [-4.03, -2.99, 31.34], [-6.03, -6.41, 32.24], [-6.04, -1.12, 32.47], [-4.04, -9.55, 33.65], [-4.03, -4.25, 33.65], [-5.99, -3.02, 35.01], [-2.01, -4.89, 6.7], [-4.02, -3.52, 7.9], [-8.05, -8.19, 8.12], [-10.06, -6.54, 9.24], [-2.02, -1.24, 9.55], [-8.05, -4.66, 10.27], [-4.03, -9.42, 10.58], [-10.06, -7.76, 11.7], [-2.01, -2.47, 11.87], [-4.02, -1.06, 13.08], [-8.04, -5.41, 14.07], [-2.01, -4.0, 15.28], [-10.05, -8.72, 15.45], [-8.04, -7.07, 16.56], [-8.04, -1.84, 16.83], [-10.05, -5.22, 17.62], [-10.05, -10.01, 17.89], [-8.04, -8.36, 19.0], [-8.04, -3.06, 19.18], [-2.01, -1.66, 20.38], [-10.05, -6.0, 21.37], [-4.02, -4.59, 22.58], [-8.04, -9.32, 22.76], [-10.05, -7.67, 23.87], [-2.01, -2.43, 24.14], [-8.04, -5.81, 24.92], [-4.02, -0.58, 25.19], [-10.05, -8.95, 26.3], [-2.01, -3.65, 26.48], [-4.02, -2.25, 27.69], [-8.04, -6.59, 28.68], [-10.05, -5.2, 29.91], [-10.07, -9.93, 30.09], [-8.04, -8.27, 31.19], [-8.05, -3.08, 31.51], [-10.02, -6.48, 32.22], [-2.05, -1.1, 32.4], [-8.04, -9.53, 33.65], [-8.14, -4.25, 33.87], [-2.1, -2.62, 34.73], [-9.36, -4.89, 57.75], [-3.42, -2.29, 58.1], [-1.84, -1.73, 57.19], [-8.67, -3.26, 57.04], [-8.27, -3.74, 55.16], [-2.23, -1.26, 55.25], [-3.06, -2.71, 54.24], [-1.84, -4.26, 54.2], [-9.49, -4.73, 52.36], [-3.43, -2.26, 52.36], [-1.84, -1.72, 51.36], [-8.66, -3.27, 51.35], [-8.28, -3.73, 49.49], [-2.23, -1.26, 49.5], [-3.05, -2.72, 48.49], [-1.83, -4.27, 48.48], [-9.49, -4.73, 46.62], [-3.43, -2.26, 46.63], [-1.84, -1.72, 45.62], [-8.66, -3.27, 45.61], [-8.28, -3.73, 43.75], [-2.23, -1.26, 43.76], [-3.05, -2.72, 42.75], [-1.83, -4.27, 42.74], [-9.48, -4.74, 40.88], [-3.46, -2.26, 40.9], [-4.24, -3.77, 39.94], [-3.02, -5.3, 39.88], [-8.25, -3.75, 38.03], [-2.25, -1.26, 38.1], [-2.92, -2.89, 37.34], [-1.76, -4.36, 37.12], [-4.53, -0.88, 57.75], [-10.66, -8.3, 58.1], [-9.08, -7.75, 57.19], [-7.87, -9.27, 57.04], [-7.46, -9.75, 55.16], [-9.47, -7.28, 55.25], [-10.3, -8.73, 54.24], [-5.06, -0.25, 54.2], [-4.66, -0.72, 52.36], [-10.67, -8.28, 52.36], [-9.08, -7.73, 51.36], [-7.86, -9.28, 51.35], [-7.47, -9.74, 49.49], [-9.47, -7.27, 49.5], [-10.29, -8.74, 48.49], [-5.04, -0.26, 48.48], [-4.66, -0.72, 46.62], [-10.67, -8.28, 46.63], [-9.08, -7.73, 45.62], [-7.86, -9.28, 45.61], [-7.47, -9.74, 43.75], [-9.47, -7.27, 43.76], [-10.29, -8.74, 42.75], [-5.04, -0.26, 42.74], [-4.67, -0.7, 40.87], [-10.67, -8.26, 40.9], [-11.51, -9.72, 39.93], [-6.27, -1.24, 39.87], [-7.47, -9.75, 37.92], [-9.48, -7.29, 38.03], [-10.16, -8.9, 37.29], [-5.03, -0.32, 36.97], [-3.73, -6.89, 57.75], [-5.83, -4.3, 58.1], [-4.25, -3.74, 57.19], [-3.04, -5.26, 57.04], [-2.64, -5.75, 55.16], [-4.64, -3.27, 55.25], [-5.48, -4.72, 54.24], [-4.25, -6.26, 54.2], [-3.86, -6.73, 52.36], [-5.85, -4.27, 52.36], [-4.26, -3.72, 51.36], [-3.03, -5.27, 51.35], [-2.65, -5.73, 49.49], [-4.64, -3.26, 49.5], [-5.46, -4.73, 48.49], [-4.24, -6.27, 48.48], [-3.86, -6.73, 46.62], [-5.85, -4.27, 46.63], [-4.26, -3.72, 45.62], [-3.03, -5.27, 45.61], [-2.65, -5.73, 43.75], [-4.64, -3.26, 43.76], [-5.46, -4.73, 42.75], [-4.24, -6.27, 42.74], [-3.88, -6.74, 40.87], [-5.85, -4.26, 40.9], [-6.62, -5.74, 39.9], [-5.43, -7.29, 39.83], [-2.71, -5.78, 37.95], [-4.63, -3.27, 38.08], [-5.39, -4.76, 37.01], [-4.26, -6.25, 36.96], [-6.94, -2.88, 57.75], [-1.01, -0.29, 58.1], [-11.49, -9.75, 57.19], [-6.26, -1.26, 57.04], [-5.86, -1.74, 55.16], [-3.84, -9.28, 55.25], [-0.65, -0.71, 54.24], [-7.47, -2.25, 54.2], [-7.07, -2.72, 52.36], [-1.02, -0.26, 52.36], [-11.5, -9.74, 51.36], [-6.25, -1.26, 51.35], [-5.87, -1.72, 49.49], [-3.84, -9.28, 49.5], [-0.64, -0.72, 48.49], [-7.46, -2.26, 48.48], [-7.07, -2.72, 46.62], [-1.02, -0.26, 46.63], [-11.5, -9.74, 45.62], [-6.25, -1.26, 45.61], [-5.87, -1.72, 43.75], [-3.84, -9.28, 43.76], [-0.64, -0.72, 42.75], [-7.46, -2.26, 42.74], [-7.06, -2.71, 40.88], [-1.03, -0.23, 40.9], [-1.84, -1.74, 39.98], [-8.66, -3.26, 39.9], [-5.83, -1.73, 38.01], [-3.85, -9.23, 38.02], [-0.56, -0.82, 37.36], [-7.46, -2.26, 37.07], [-6.14, -8.9, 57.75], [-8.24, -6.3, 58.1], [-6.67, -5.74, 57.19], [-5.46, -7.27, 57.04], [-5.05, -7.75, 55.16], [-7.06, -5.27, 55.25], [-7.89, -6.72, 54.24], [-6.66, -8.27, 54.2], [-6.27, -8.74, 52.36], [-8.26, -6.27, 52.36], [-6.67, -5.73, 51.36], [-5.45, -7.27, 51.35], [-5.06, -7.73, 49.49], [-7.05, -5.27, 49.5], [-7.88, -6.73, 48.49], [-6.65, -8.28, 48.48], [-6.27, -8.74, 46.62], [-8.26, -6.27, 46.63], [-6.67, -5.73, 45.62], [-5.45, -7.27, 45.61], [-5.06, -7.73, 43.75], [-7.05, -5.27, 43.76], [-7.88, -6.73, 42.75], [-6.65, -8.28, 42.74], [-6.29, -8.72, 40.86], [-8.23, -6.27, 40.88], [-9.07, -7.74, 39.93], [-7.87, -9.28, 39.84], [-5.08, -7.69, 37.88], [-7.0, -5.25, 38.02], [-7.76, -6.85, 37.32], [-6.66, -8.3, 36.97]], "relaxed_positions_A": [[-6.03, -4.89, 6.7], [-8.04, -3.52, 7.9], [-4.03, -8.19, 8.12], [-6.04, -6.54, 9.24], [-6.04, -1.24, 9.55], [-4.02, -4.66, 10.27], [-8.05, -9.42, 10.58], [-6.04, -7.76, 11.7], [-6.03, -2.47, 11.87], [-8.04, -1.06, 13.08], [-4.02, -5.41, 14.07], [-6.03, -4.0, 15.28], [-6.03, -8.72, 15.45], [-4.02, -7.07, 16.56], [-4.02, -1.84, 16.83], [-6.03, -5.22, 17.62], [-6.03, -10.01, 17.89], [-4.02, -8.36, 19.0], [-4.02, -3.06, 19.18], [-6.03, -1.66, 20.38], [-6.03, -6.0, 21.37], [-8.04, -4.59, 22.58], [-4.02, -9.32, 22.76], [-6.03, -7.67, 23.87], [-6.03, -2.43, 24.14], [-4.02, -5.81, 24.92], [-8.04, -0.58, 25.19], [-6.03, -8.95, 26.3], [-6.03, -3.65, 26.48], [-8.04, -2.25, 27.69], [-4.02, -6.59, 28.68], [-6.05, -5.2, 29.88], [-6.03, -9.81, 29.91], [-4.08, -8.23, 31.14], [-4.03, -2.98, 31.32], [-6.03, -6.42, 32.24], [-6.04, -1.09, 32.47], [-4.06, -9.54, 33.62], [-4.04, -4.23, 33.61], [-6.02, -3.0, 35.0], [-2.01, -4.89, 6.7], [-4.02, -3.52, 7.9], [-8.05, -8.19, 8.12], [-10.06, -6.54, 9.24], [-2.02, -1.24, 9.55], [-8.05, -4.66, 10.27], [-4.03, -9.42, 10.58], [-10.06, -7.76, 11.7], [-2.01, -2.47, 11.87], [-4.02, -1.06, 13.08], [-8.04, -5.41, 14.07], [-2.01, -4.0, 15.28], [-10.05, -8.72, 15.45], [-8.04, -7.07, 16.56], [-8.04, -1.84, 16.83], [-10.05, -5.22, 17.62], [-10.05, -10.01, 17.89], [-8.04, -8.36, 19.0], [-8.04, -3.06, 19.18], [-2.01, -1.66, 20.38], [-10.05, -6.0, 21.37], [-4.02, -4.59, 22.58], [-8.04, -9.32, 22.76], [-10.05, -7.67, 23.87], [-2.01, -2.43, 24.14], [-8.04, -5.81, 24.92], [-4.02, -0.58, 25.19], [-10.05, -8.95, 26.3], [-2.01, -3.65, 26.48], [-4.02, -2.25, 27.69], [-8.04, -6.59, 28.68], [-10.06, -5.18, 29.93], [-10.06, -9.92, 30.08], [-8.04, -8.24, 31.17], [-8.05, -3.05, 31.46], [-10.05, -6.47, 32.21], [-2.05, -1.11, 32.36], [-8.04, -9.53, 33.62], [-8.13, -4.23, 33.8], [-2.11, -2.61, 34.73], [-9.35, -4.9, 57.76], [-3.41, -2.3, 58.11], [-1.84, -1.74, 57.2], [-8.67, -3.27, 57.05], [-8.26, -3.75, 55.17], [-2.23, -1.27, 55.26], [-3.06, -2.72, 54.25], [-1.83, -4.27, 54.21], [-9.48, -4.74, 52.37], [-3.43, -2.27, 52.38], [-1.84, -1.73, 51.37], [-8.66, -3.27, 51.36], [-8.27, -3.73, 49.5], [-2.22, -1.27, 49.51], [-3.05, -2.73, 48.5], [-1.82, -4.28, 48.49], [-9.48, -4.74, 46.63], [-3.43, -2.27, 46.64], [-1.84, -1.73, 45.63], [-8.66, -3.27, 45.62], [-8.27, -3.73, 43.76], [-2.22, -1.27, 43.77], [-3.05, -2.73, 42.76], [-1.82, -4.28, 42.75], [-9.48, -4.75, 40.88], [-3.46, -2.27, 40.92], [-4.23, -3.78, 39.94], [-3.02, -5.3, 39.9], [-8.24, -3.75, 38.04], [-2.25, -1.27, 38.1], [-2.92, -2.91, 37.33], [-1.75, -4.38, 37.15], [-4.53, -0.89, 57.76], [-10.65, -8.31, 58.11], [-9.08, -7.76, 57.2], [-7.86, -9.28, 57.05], [-7.46, -9.76, 55.17], [-9.46, -7.28, 55.26], [-10.3, -8.73, 54.25], [-5.05, -0.26, 54.21], [-4.66, -0.73, 52.37], [-10.67, -8.29, 52.38], [-9.08, -7.74, 51.37], [-7.85, -9.29, 51.36], [-7.47, -9.75, 49.5], [-9.46, -7.28, 49.51], [-10.29, -8.75, 48.5], [-5.04, -0.27, 48.49], [-4.66, -0.73, 46.63], [-10.67, -8.29, 46.64], [-9.08, -7.74, 45.63], [-7.85, -9.29, 45.62], [-7.47, -9.75, 43.76], [-9.46, -7.28, 43.77], [-10.29, -8.75, 42.76], [-5.04, -0.27, 42.75], [-4.66, -0.71, 40.87], [-10.67, -8.28, 40.91], [-11.51, -9.73, 39.93], [-6.27, -1.24, 39.88], [-7.48, -9.76, 37.91], [-9.49, -7.31, 38.04], [-10.17, -8.92, 37.29], [-5.03, -0.33, 36.98], [-3.72, -6.9, 57.76], [-5.83, -4.3, 58.11], [-4.25, -3.75, 57.2], [-3.04, -5.27, 57.05], [-2.63, -5.75, 55.17], [-4.64, -3.28, 55.26], [-5.47, -4.73, 54.25], [-4.25, -6.27, 54.21], [-3.85, -6.74, 52.37], [-5.84, -4.28, 52.38], [-4.25, -3.73, 51.37], [-3.03, -5.28, 51.36], [-2.64, -5.74, 49.5], [-4.64, -3.27, 49.51], [-5.46, -4.74, 48.5], [-4.24, -6.28, 48.49], [-3.85, -6.74, 46.63], [-5.84, -4.28, 46.64], [-4.25, -3.73, 45.63], [-3.03, -5.28, 45.62], [-2.64, -5.74, 43.76], [-4.64, -3.27, 43.77], [-5.46, -4.74, 42.76], [-4.24, -6.28, 42.75], [-3.87, -6.75, 40.88], [-5.85, -4.27, 40.91], [-6.62, -5.75, 39.91], [-5.43, -7.3, 39.84], [-2.71, -5.79, 37.97], [-4.63, -3.28, 38.09], [-5.39, -4.75, 37.01], [-4.26, -6.24, 36.96], [-6.94, -2.89, 57.76], [-1.0, -0.3, 58.11], [-11.49, -9.76, 57.2], [-6.26, -1.26, 57.05], [-5.85, -1.74, 55.17], [-3.83, -9.29, 55.26], [-0.65, -0.72, 54.25], [-7.46, -2.26, 54.21], [-7.07, -2.73, 52.37], [-1.02, -0.27, 52.38], [-11.49, -9.75, 51.37], [-6.25, -1.27, 51.36], [-5.86, -1.73, 49.5], [-3.83, -9.29, 49.51], [-0.63, -0.73, 48.5], [-7.45, -2.27, 48.49], [-7.07, -2.73, 46.63], [-1.02, -0.27, 46.64], [-11.49, -9.75, 45.63], [-6.25, -1.27, 45.62], [-5.86, -1.73, 43.76], [-3.83, -9.29, 43.77], [-0.63, -0.73, 42.76], [-7.45, -2.27, 42.75], [-7.06, -2.72, 40.89], [-1.03, -0.24, 40.91], [-1.84, -1.74, 39.98], [-8.66, -3.26, 39.92], [-5.83, -1.73, 38.02], [-3.86, -9.24, 38.03], [-0.57, -0.81, 37.32], [-7.47, -2.25, 37.09], [-6.13, -8.9, 57.76], [-8.24, -6.31, 58.11], [-6.66, -5.75, 57.2], [-5.45, -7.28, 57.05], [-5.05, -7.76, 55.17], [-7.05, -5.28, 55.26], [-7.89, -6.73, 54.25], [-6.66, -8.27, 54.21], [-6.26, -8.75, 52.37], [-8.26, -6.28, 52.38], [-6.67, -5.74, 51.37], [-5.44, -7.28, 51.36], [-5.06, -7.74, 49.5], [-7.05, -5.28, 49.51], [-7.87, -6.74, 48.5], [-6.65, -8.29, 48.49], [-6.26, -8.75, 46.63], [-8.26, -6.28, 46.64], [-6.67, -5.74, 45.63], [-5.44, -7.28, 45.62], [-5.06, -7.74, 43.76], [-7.05, -5.28, 43.77], [-7.87, -6.74, 42.76], [-6.65, -8.29, 42.75], [-6.29, -8.73, 40.86], [-8.23, -6.28, 40.89], [-9.07, -7.75, 39.93], [-7.87, -9.29, 39.85], [-5.08, -7.69, 37.88], [-6.99, -5.26, 38.03], [-7.77, -6.85, 37.34], [-6.67, -8.3, 36.98]], "largest_force_eV_per_A": 0.056}, "run_times": ["structure search with the learned potential PET-MAD and D3 (240 atoms): 521 s on 16 vCPUs (AMD EPYC).", "r²SCAN+rVV10 potentials and edges of a bulk crystal in our DFT code, 2 runs (4 to 10 atoms): 4 to 6 s each on 16 vCPUs (AMD EPYC).", "HSE06 band edges of a bulk crystal in our DFT code, 2 runs (4 to 10 atoms): 13 to 19 s each on 16 vCPUs (AMD EPYC, Intel Xeon).", "r²SCAN+rVV10 relaxation of a slab in our DFT code, 3 runs (80 to 240 atoms): 51 to 679 s each on 16 vCPUs (AMD EPYC, Intel Xeon).", "r²SCAN+rVV10 single point of a slab in our DFT code, 3 runs (80 to 240 atoms): 84 to 594 s each on 16 vCPUs (AMD EPYC, Intel Xeon)."]}